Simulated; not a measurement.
{"material": "Fm-3m Pb(111) on P-3m1 SrZn₂P₂(0001)", "family": "metals on semiconductors and insulators", "design": {"substrate": "SrZn2P2", "film": "Pb", "fit": 1}, "method": "One abrupt interface between two stoichiometric slabs in vacuum, at 0 K, with the film strained to the substrate. Indices are on the axes of each space group's standard setting. Each crystal was relaxed beforehand in r²SCAN+rVV10 in VASP. The learned potential PET-MAD ranked its faces and endings, and with D3 chose the arrangement, and but for magnetic metals and some other magnets set the film's thinning and inner displacements and each slab's far face, which DFT holds as they are. r²SCAN+rVV10 in our DFT code (PAW, 480 eV, dipole correction) relaxed up to 6 Å on each side of the interface, and the same atoms of each slab alone, for up to three pairs of endings. The values are those of the pair with the highest work of separation less the cost of its two cuts, which is the potential's less what the bare slabs gain in DFT. Band edges are those of the unstrained bulk crystals in HSE06, plus any spin–orbit shift from r²SCAN in VASP, lined up by the atoms' potentials in each slab's middle, and followed to the interface along any field there.", "check_against_measurements": {"summary": "The barriers were compared with published measurements on 249 pairs, whatever face was measured and with a pair's two barriers related by its measured gap, and were 0.45 eV off for electrons and 0.53 for holes (root mean square), with the largest misses on wide gaps. Their differences between two substrates under one metal beat predicting none, though for electrons only narrowly without the gaps of over 5 eV, but those between two metals on one substrate didn't: they were 0.44 eV off against 0.38, though 70% of those measured at 0.2 eV or more had the right sign. The works were compared with those of 62 pairs, mostly from liquid drops on ceramics or glass and then raised by 28% (the median by which the solid metals' calculated surface energies exceed their liquids' measured surface tensions), and were 0.76 J/m² too high on average, most of all on nitrides, SiC and diamond, and their differences were worse than predicting none (1.04 against 0.54 J/m²). The dipole is unchecked. Where two metals' barriers were calculated to differ by 0.65 eV or more, the measured difference was typically a third of that, so a ranking of metals is the calculation's, and may not hold in real contacts. The 25 electron barriers that were calculated at 0.6 eV or less, with 1.5 eV or more for holes, were 0.5 eV too low on average. About a fifth of the library was added after this comparison: most of its magnets, ordered alloys and semimetals, every crystal of over 24 atoms, and those with Pr, Nd or a noble gas. Eleven electron barriers with those metals, seven of them Cr's, were then 0.77 eV off, or 0.43 without Cr on BN, which was 2.2 eV too low. Three more were stopped unfinished.", "properties": {"electron barrier": {"bar": "missed, with an error in a change of substrate of 0.63 eV, against a bar of 0.40 and 1.31 for predicting no change", "least_change_taken_as_resolved": "0.65 eV"}, "hole barrier": {"bar": "missed, with an error in a change of substrate of 0.80 eV, against a bar of 0.40 and 1.71 for predicting no change", "least_change_taken_as_resolved": "0.8 eV"}}, "failed": {"a barrier's change between two metals on one substrate": "an error of 0.44 eV, against a bar of 0.40 and 0.38 for predicting no change", "work of separation": "an error in a change of 1.04 J/m², against a bar of 0.45 and 0.54 for predicting no change"}}, "known_limit": "Against measurements of liquid metals on crystals with a gap, this method's works of separation did worse than predicting no change. They are those of ideal, clean faces, and can be many times the measured ones, above all on diamond, SiC and nitrides.", "warnings": ["Nothing tests how far the two crystals would react in time, or whether this interface could be grown. Other faces, endings or oxygen contents can give very different values."], "substrate": {"formula": "SrZn2P2", "space_group": "P-3m1", "lattice_lengths_A": [4.068, 4.068, 7.079], "face": "(0001)", "cells_in_the_ending": 1, "outer_planes_before_relaxing": "Zn, P at 0.7 Å, Sr at 2.6 Å", "on_the_relaxed_bare_face": "each element's outermost atom lies at a depth of 0.0 Å for Zn, 0.3 Å for P and 2.4 Å for Sr", "hse06_gap_eV": 1.45, "r2scan_rvv10_gap_without_spin_orbit_coupling_eV": 1.05, "spin_orbit_coupling_included": true, "bare_ionisation_energy_eV": 5.01, "bare_electron_affinity_eV": 3.56}, "film": {"formula": "Pb", "space_group": "Fm-3m", "lattice_lengths_A": [4.963, 4.963, 4.963], "face": "(111)", "cells_in_the_ending": 1, "outer_planes_before_relaxing": "Pb, Pb at 2.9 Å", "note": "The lattice lengths are the unstrained crystal's, and the bare levels the strained film's.", "bare_work_function_eV": 3.66}, "fit": "4 cells of Pb(111) on 3 of SrZn₂P₂(0001), with [1-10] along [1-100], in 43.0 Å² and 80 atoms; the film is strained by +0.4% and +0.4% in the plane and −0.3% along its normal", "values": {"electron_barrier_eV": 0.6, "hole_barrier_eV": 0.85, "work_of_separation_J_per_m2": 0.71, "shortest_distance_across_A": 2.89, "interface_dipole_eV": -0.51}, "standard_errors": {}, "definitions": {"electron_barrier_eV": "The substrate's conduction edge less the Fermi level.", "hole_barrier_eV": "The Fermi level less the substrate's valence edge.", "work_of_separation_J_per_m2": "The energy to part the interface into two relaxed slabs, with the film still strained.", "shortest_distance_across_A": "The shortest distance between an atom of the substrate and one of the film.", "interface_dipole_eV": "How far joining raises the film's levels against the substrate's, from where a common vacuum level puts them."}, "search": ["the learned potential PET-MAD, with D3's dispersion, relaxed 32 placings, and has a work of separation of 0.76 J/m² for this one", "SrZn₂P₂ ends, before relaxing and in one cell of its face, in Zn, P at 0.7 Å, Sr at 2.6 Å"], "other_endings": [], "bonding": "shortest distance across 2.89 Å (Pb–Zn, the film's atom first); contacts within 1.17 times their covalent radii and 0.7 Å of both atoms' shortest: Pb–Zn 2.3 per nm² at 2.89 Å", "structure": {"cell_A": [[0.0, 7.046, 0.0], [-6.102, -3.523, 0.0], [0.0, 0.0, 53.76]], "symbols": "Zn P Sr P Zn Zn P Sr P Zn Zn P Sr P Zn Zn P Sr P Zn Zn P Sr P Zn Zn P Sr P Zn Zn P Sr P Zn Zn P Sr P Zn Zn P Sr P Zn Zn P Sr P Zn Zn P Sr P Zn Zn P Sr P Zn Pb Pb Pb Pb Pb Pb Pb Pb Pb Pb Pb Pb Pb Pb Pb Pb Pb Pb Pb Pb", "substrate_atoms": 60, "positions_from_the_learned_potential_A": [[-2.04, 1.18, 6.81], [-4.07, 2.35, 7.15], [-4.07, 0.0, 9.22], [-2.03, 1.17, 11.15], [-4.07, 2.35, 11.82], [-2.03, 1.17, 13.66], [-4.07, 2.35, 14.33], [-4.07, 0.0, 16.28], [-2.03, 1.17, 18.23], [-4.07, 2.35, 18.9], [-2.03, 1.17, 20.74], [-4.07, 2.35, 21.41], [-4.07, 0.0, 23.36], [-2.03, 1.17, 25.31], [-4.07, 2.35, 25.98], [-2.03, 1.17, 27.82], [-4.07, 2.35, 28.49], [-4.07, -0.01, 30.42], [-2.03, 1.17, 32.43], [-4.07, 2.34, 32.96], [-4.07, -2.35, 6.81], [-0.0, 2.35, 7.15], [-0.0, 0.0, 9.22], [-4.07, -2.35, 11.15], [-0.0, 2.35, 11.82], [-4.07, -2.35, 13.66], [-0.0, 2.35, 14.33], [0.0, 0.0, 16.28], [-4.07, -2.35, 18.23], [-0.0, 2.35, 18.9], [-4.07, -2.35, 20.74], [-0.0, 2.35, 21.41], [0.0, 0.0, 23.36], [-4.07, -2.35, 25.31], [-0.0, 2.35, 25.98], [-4.07, -2.35, 27.82], [-0.0, 2.35, 28.49], [-0.0, 7.04, 30.42], [-4.07, 4.69, 32.43], [-0.0, 2.34, 32.98], [-0.0, 4.7, 6.81], [-2.04, -1.17, 7.15], [-2.04, 3.52, 9.22], [-0.0, 4.7, 11.15], [-2.03, 5.87, 11.82], [-0.0, 4.7, 13.66], [-2.03, 5.87, 14.33], [-2.03, 3.52, 16.28], [-0.0, 4.7, 18.23], [-2.03, 5.87, 18.9], [-0.0, 4.7, 20.74], [-2.03, 5.87, 21.41], [-2.03, 3.52, 23.36], [-0.0, 4.7, 25.31], [-2.03, 5.87, 25.98], [-0.0, 4.7, 27.82], [-2.04, 5.87, 28.49], [-2.03, 3.52, 30.42], [-6.1, 1.16, 32.43], [-2.04, 5.87, 32.99], [-1.02, 4.08, 46.95], [-2.04, 2.32, 44.21], [-0.01, 2.32, 41.3], [-1.03, 4.07, 38.43], [-2.04, 2.25, 35.52], [-1.02, 0.55, 46.95], [-2.04, 5.84, 44.21], [-0.01, 5.84, 41.3], [-1.0, 0.57, 38.44], [-2.03, 5.85, 35.82], [-4.07, 2.31, 46.95], [-5.1, 0.55, 44.21], [-3.06, 0.56, 41.3], [-4.07, 2.33, 38.47], [-5.15, 0.62, 35.53], [-4.07, -1.21, 46.95], [-5.1, 4.08, 44.21], [-3.06, 4.08, 41.3], [-4.09, -1.18, 38.43], [-5.0, 4.13, 35.52]], "relaxed_positions_A": [[-2.04, 1.18, 6.81], [-4.07, 2.35, 7.15], [-4.07, 0.0, 9.22], [-2.03, 1.17, 11.15], [-4.07, 2.35, 11.82], [-2.03, 1.17, 13.66], [-4.07, 2.35, 14.33], [-4.07, 0.0, 16.28], [-2.03, 1.17, 18.23], [-4.07, 2.35, 18.9], [-2.03, 1.17, 20.74], [-4.07, 2.35, 21.41], [-4.07, 0.0, 23.36], [-2.03, 1.17, 25.31], [-4.07, 2.35, 25.98], [-2.03, 1.17, 27.82], [-4.07, 2.35, 28.49], [-4.07, -0.0, 30.43], [-2.04, 1.17, 32.44], [-4.07, 2.34, 32.97], [-4.07, -2.35, 6.81], [-0.0, 2.35, 7.15], [-0.0, 0.0, 9.22], [-4.07, -2.35, 11.15], [0.0, 2.35, 11.82], [-4.07, -2.35, 13.66], [0.0, 2.35, 14.33], [0.0, 0.0, 16.28], [-4.07, -2.35, 18.23], [0.0, 2.35, 18.9], [-4.07, -2.35, 20.74], [0.0, 2.35, 21.41], [0.0, 0.0, 23.36], [-4.07, -2.35, 25.31], [0.0, 2.35, 25.98], [-4.07, -2.35, 27.82], [-0.0, 2.35, 28.49], [-0.0, 7.05, 30.43], [-4.08, 4.69, 32.44], [-0.0, 2.35, 33.0], [-0.0, 4.7, 6.81], [-2.04, -1.17, 7.15], [-2.04, 3.52, 9.22], [-0.0, 4.7, 11.15], [-2.03, 5.87, 11.82], [0.0, 4.7, 13.66], [-2.03, 5.87, 14.33], [-2.03, 3.52, 16.28], [0.0, 4.7, 18.23], [-2.03, 5.87, 18.9], [0.0, 4.7, 20.74], [-2.03, 5.87, 21.41], [-2.03, 3.52, 23.36], [0.0, 4.7, 25.31], [-2.03, 5.87, 25.98], [0.0, 4.7, 27.82], [-2.04, 5.87, 28.49], [-2.03, 3.52, 30.44], [-6.1, 1.17, 32.44], [-2.04, 5.86, 32.99], [-0.99, 4.14, 46.85], [-2.01, 2.38, 44.11], [0.03, 2.38, 41.19], [-1.0, 4.02, 38.4], [-2.05, 2.12, 35.46], [-0.99, 0.62, 46.85], [-2.01, 5.9, 44.11], [0.03, 5.91, 41.19], [-0.97, 0.66, 38.39], [-2.05, 5.85, 35.87], [-4.04, 2.38, 46.85], [-5.06, 0.62, 44.11], [-3.02, 0.62, 41.19], [-4.1, 2.36, 38.42], [-5.25, 0.64, 35.51], [-4.04, -1.14, 46.85], [-5.06, 4.14, 44.11], [-3.02, 4.14, 41.19], [-4.1, -1.19, 38.4], [-4.9, 4.14, 35.47]], "largest_force_eV_per_A": 0.027}, "run_times": ["structure search with the learned potential PET-MAD and D3 (80 atoms): 77 s on 16 vCPUs (Intel Xeon).", "r²SCAN+rVV10 potentials and edges of a bulk crystal in our DFT code (5 atoms): 5 s on 16 vCPUs (AMD EPYC).", "HSE06 band edges of a bulk crystal in our DFT code (5 atoms): 10 s on 16 vCPUs (Intel Xeon).", "r²SCAN+rVV10 relaxation of a slab in our DFT code, 3 runs (20 to 80 atoms): 79 to 434 s each on 16 vCPUs (AMD EPYC, Intel Xeon).", "r²SCAN+rVV10 single point of a slab in our DFT code, 3 runs (20 to 80 atoms): 21 to 278 s each on 16 vCPUs (AMD EPYC, Intel Xeon)."]}